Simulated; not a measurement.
{"property": "segregation of a dopant, solute or vacancy to a planar fault", "host": "Nb", "host_structure": "bcc", "fault": "coherent twin boundary on (1 1 2)", "guest": "S on a site of Nb", "series": ["Guests on sites of Nb at the coherent twin boundary on (1 1 2) in bcc Nb"], "definition": "A segregation energy is that of the cell with the guest at a site, less that with it at the reference, 8.8 Å from the fault's middle. A negative one means that the fault binds the guest. The crystal is mirrored across the boundary. As the clean fault relaxed, its two sides moved 0.5 Å sideways from the ideal structure's.", "method": "r²SCAN, with plane waves and PAW, in a fixed periodic cell of 156 sites, in which the faults lie 18 Å apart and the guest 9.3 Å from its images. The learned potential PET-MAD, which knows no charge, relaxed 15 starts, with the guest or its neighbours pushed off each site. r²SCAN relaxed every atom, from each ideal site and from a form off it, keeping each start's symmetry, with each grain's centre held sideways. The plane waves faded out smoothly about a cutoff of 330 eV, with Gaussian smearing of 0.2 eV, and energies are taken to zero width. It was relaxed on 4×4×1 k-points, and its energy is on 7×6×2 (generalised). The DFT code's search for lower electronic states ran on each final structure, on the coarser mesh, and included magnetic ones. PBEsol and RPBE repeated the main sites as single points on r²SCAN's structures, at 300 and 300 eV. The structures were scaled by 0.991 for PBEsol and 1.008 for RPBE, which brings the pure host to that functional's own volume. There is no spin–orbit coupling, and no vibration or temperature. Neighbours are listed out to 3.49 Å, or to 1.22 times the nearest one's distance if that is more.", "known_errors": "These segregation energies haven't been checked against measurements. Wider or longer cells, or denser k-meshes, moved the energies of ten substitutional solutes in nonmagnetic elemental metals by 0.005 eV (5%) on average, and at most by 0.02. Larger cells weren't tried in compounds. A search with three times the starts and no symmetry changed one of 13 cases drawn at random, none of them an interstitial, by over 0.01 eV. That was Ni in TiN, by 0.06, which can leave its site in several directions. A metal's expansion is an estimate, corrected by the finer mesh's stress and a guessed stiffness, and can differ by 0.05 Å from its relaxed structure's.", "doubts": ["Some of these results are doubtful; see the notes after them."], "segregation_energy_on_the_site_nearest_the_fault's_middle_eV": {"r2SCAN": -0.216, "PBEsol": -0.221, "RPBE": -0.21}, "agreement": "The methods agree on the sign. They span 0.011, or 5% of their mean size.", "lowest_site_near_the_fault": {"height_ang": -2.06, "segregation_energy_eV": {"r2SCAN": -0.349, "PBEsol": -0.329, "RPBE": -0.325}}, "sites": [{"height_ang": -0.68, "segregation_energy_eV": {"r2SCAN": -0.216, "PBEsol": -0.221, "RPBE": -0.21}, "r2SCAN": {"without_the_guest": {"neighbours_ang": "1 Nb at 2.805, 2 Nb at 2.842, 2 Nb at 2.861, 1 Nb at 2.908, 4 Nb at 3.060, 1 Nb at 3.242, 2 Nb at 3.380", "bader_charge_e": 0.01}, "neighbours_ang": "1 Nb at 2.513, 1 Nb at 2.644, 1 Nb at 2.671, 1 Nb at 2.705, 1 Nb at 2.766, 1 Nb at 2.850, 1 Nb at 2.855, 1 Nb at 2.913, 1 Nb at 3.160, 1 Nb at 3.201", "move_off_the_site_ang": 0.57, "bader_charge_e": -1.33, "segregation_on_the_coarser_mesh_eV": -0.186}}, {"height_ang": -2.06, "segregation_energy_eV": {"r2SCAN": -0.349, "PBEsol": -0.329, "RPBE": -0.325}, "r2SCAN": {"without_the_guest": {"neighbours_ang": "1 Nb at 2.805, 1 Nb at 2.829, 4 Nb at 2.844, 2 Nb at 2.861, 1 Nb at 3.287, 2 Nb at 3.299, 2 Nb at 3.380", "bader_charge_e": -0.03}, "neighbours_ang": "1 Nb at 2.533, 2 Nb at 2.687, 1 Nb at 2.734, 1 Nb at 2.797, 1 Nb at 2.859, 2 Nb at 2.987, 3 Nb at 3.157", "move_off_the_site_ang": 0.44, "bader_charge_e": -1.33, "segregation_on_the_coarser_mesh_eV": -0.332}}, {"height_ang": -3.38, "segregation_energy_eV": {"r2SCAN": 0.168}, "r2SCAN": {"without_the_guest": {"neighbours_ang": "2 Nb at 2.846, 1 Nb at 2.851, 2 Nb at 2.861, 2 Nb at 2.866, 1 Nb at 2.908, 1 Nb at 3.242, 2 Nb at 3.289, 2 Nb at 3.299, 1 Nb at 3.320", "bader_charge_e": 0.02}, "neighbours_ang": "1 Nb at 2.491, 1 Nb at 2.692, 1 Nb at 2.725, 1 Nb at 2.731, 1 Nb at 2.876, 1 Nb at 2.886, 1 Nb at 2.946, 2 Nb at 2.993, 1 Nb at 3.060, 1 Nb at 3.444", "move_off_the_site_ang": 0.56, "bader_charge_e": -1.3, "segregation_on_the_coarser_mesh_eV": 0.195}}, {"height_ang": -7.44, "segregation_energy_eV": {"r2SCAN": -0.017}, "r2SCAN": {"without_the_guest": {"neighbours_ang": "5 Nb at 2.859, 3 Nb at 2.866, 1 Nb at 3.295, 4 Nb at 3.304, 1 Nb at 3.319", "bader_charge_e": 0.0}, "neighbours_ang": "1 Nb at 2.526, 2 Nb at 2.669, 1 Nb at 2.794, 1 Nb at 2.819, 1 Nb at 2.896, 2 Nb at 3.027, 2 Nb at 3.108, 1 Nb at 3.290", "move_off_the_site_ang": 0.48, "bader_charge_e": -1.3, "segregation_on_the_coarser_mesh_eV": -0.027}}, {"height_ang": -8.78, "role": "the reference", "stands_at_eV": 0.0, "r2SCAN": {"without_the_guest": {"neighbours_ang": "8 Nb at 2.861, 6 Nb at 3.305", "bader_charge_e": 0.0}, "neighbours_ang": "1 Nb at 2.507, 1 Nb at 2.617, 1 Nb at 2.697, 1 Nb at 2.752, 1 Nb at 2.819, 1 Nb at 2.882, 1 Nb at 2.904, 1 Nb at 2.943, 1 Nb at 3.112, 1 Nb at 3.200, 1 Nb at 3.433", "move_off_the_site_ang": 0.55, "bader_charge_e": -1.31}}], "relaxation_volume_at_the_reference_from_the_cell's_pressure_r2SCAN_ang3": -4.1, "clean_fault_r2SCAN": {"energy_mJ_per_m2": 239, "expansion_along_the_normal_ang": 0.03, "volume_for_each_site_ang3": 18.06}, "perfect_crystal_r2SCAN": {"space_group": "Im-3m (229)", "unstrained_cell_to_which_the_indices_refer": {"a_ang": 3.304, "b_ang": 3.304, "c_ang": 3.304, "alpha": 90.0, "beta": 90.0, "gamma": 90.0}, "bulk_modulus_at_fixed_shape_and_sites_GPa": 174}, "structures_r2SCAN": {"about": "The atoms are those nearest the guest, in Å from it, with z along the fault's normal.", "cell_ang": [[0.0, -9.344, 0.0], [8.583, 4.672, 0.0], [0.0, 0.0, 35.13]], "at_a_height_of_-0.68_ang": ["S 0.000 0.000 0.000", "Nb 1.016 -1.939 -1.233", "Nb -2.581 0.545 0.178", "Nb -0.889 0.482 -2.472", "Nb -1.253 -1.849 1.525", "Nb -0.259 0.534 2.702", "Nb 2.794 0.511 0.234", "Nb 1.620 -1.796 1.517", "Nb -1.853 -1.901 -1.200", "Nb 0.975 2.780 -1.144", "Nb 1.951 0.471 -2.493", "Nb -1.261 2.879 1.543", "Nb -1.902 2.913 -1.198", "Nb 1.690 2.878 1.557", "Nb 2.608 0.534 2.996", "Nb 0.176 -4.219 0.164", "Nb 0.092 -1.875 -3.873", "Nb -3.193 0.530 2.884", "Nb 3.844 -1.840 -1.157", "Nb -3.715 0.488 -2.506", "Nb 0.574 -1.776 4.205", "Nb -4.066 -1.810 1.541", "Nb 0.075 2.818 -3.826", "Nb 3.850 2.807 -1.141", "Nb -2.742 -4.154 0.214", "Nb -0.891 -4.206 -2.521", "Nb -2.770 -1.847 -3.838", "Nb -0.361 -4.161 2.912", "Nb 0.589 2.817 4.221", "Nb -2.255 -1.792 4.228"], "at_the_reference": ["S 0.000 0.000 0.000", "Nb 0.683 -2.127 -1.138", "Nb 2.577 0.371 0.266", "Nb -1.250 0.286 -2.372", "Nb -1.263 -1.876 1.568", "Nb 0.586 2.579 -0.976", "Nb 1.584 0.275 -2.392", "Nb 0.548 0.472 2.812", "Nb 1.578 -1.931 1.563", "Nb -3.072 0.393 0.302", "Nb -2.210 -2.042 -1.089", "Nb -1.290 2.735 1.626", "Nb 1.638 2.811 1.650", "Nb -2.264 2.704 -1.075", "Nb -2.296 0.455 3.037", "Nb 3.531 -2.056 -1.070", "Nb -0.306 -2.069 -3.788", "Nb -0.319 -4.347 0.265", "Nb 3.504 2.672 -1.035", "Nb 3.457 0.443 2.935", "Nb -0.332 2.604 -3.731", "Nb -0.347 -1.866 4.257", "Nb -4.093 0.295 -2.404", "Nb -4.087 -1.917 1.606", "Nb 2.567 -2.052 -3.784", "Nb -0.347 2.776 4.292", "Nb 0.653 0.294 -5.091", "Nb 0.603 -4.213 2.947", "Nb -1.262 -4.399 -2.422", "Nb 2.533 2.624 -3.726"]}, "notes_on_the_results": {"doubts": ["The guest lies 0.55 Å off its site at the reference, and not every direction was tried at each site. "]}, "run_times": ["r²SCAN relaxation of the perfect crystal, in the DFT code (1 atoms): 10 s on 8 vCPUs (AMD EPYC).", "a search of a boundary's structures on the learned potential PET-MAD (26 atoms): 52 s on 16 vCPUs (AMD EPYC).", "r²SCAN relaxation of a fault, with single points of it and of the perfect crystal, in the DFT code (26 atoms): 2,596 s on 16 vCPUs (Intel Xeon).", "a search of a guest's sites and forms on the learned potential PET-MAD (156 atoms): 81 s on 16 vCPUs (AMD EPYC).", "r²SCAN runs of the wide cell without a guest, in the DFT code, 2 runs (156 atoms): 310 to 1,792 s each on 16 vCPUs (AMD EPYC 9755, Intel Xeon).", "r²SCAN relaxation and single point of a guest at one site, in the DFT code, 10 runs (156 atoms): 62 to 90 s each on one H100.", "PBEsol search for the perfect crystal's volume, in the DFT code (1 atoms): 4 s on 8 vCPUs (AMD EPYC).", "PBEsol single points on r²SCAN's structures, in the DFT code, 3 runs (156 atoms): 827 to 1,966 s each on 16 vCPUs (AMD EPYC, Intel Xeon, Intel Xeon 6975P-C).", "RPBE search for the perfect crystal's volume, in the DFT code (1 atoms): 4 s on 8 vCPUs (AMD EPYC).", "RPBE single points on r²SCAN's structures, in the DFT code, 3 runs (156 atoms): 957 to 3,096 s each on 16 vCPUs (AMD EPYC 9755, Intel Xeon)."]}